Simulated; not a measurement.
{"series": "Adsorption of benzotriazole on monoclinic HfO₂(-111)", "what_changes": "how the surface is ended", "about": "These values are gathered from the members' own records, and the series may have further members that aren't given here. A pair of members is compared in the methods that have both. The methods disagree on it if two put it in opposite orders, each by more than any stated margin, and it's otherwise too close to tell if one is within that margin. Signs are counted likewise. A percentage is null where the mean size is within the margin. Agreement between methods doesn't show that they're right.", "quantities": [{"quantity": "adsorption energy, in eV", "methods_and_checks": ["Plane-wave PAW DFT, with one adsorbate in a periodic slab's cell. A learned potential proposed the poses, r²SCAN+rVV10 relaxed the best, and the other functionals took its lowest structure, which they relaxed again on metals and left as it was elsewhere, so another form may be lower in them. Each value is for the lowest structure found in which the adsorbate stays whole, counted from the clean slab and the free adsorbate, and is negative for binding. A member that reacted in every start, or in effect in its lowest structure, is missing. Reactions weren't searched for and no barrier was calculated, so a member with no remark on a lower product may be only metastable too. Members can also differ in their cell, as each one's coverage shows, and unlike surfaces in their slab's thickness and in how fully they're ended."], "members": [{"member": "bare monoclinic HfO₂(-111)", "note": "0.8 per nm²; N bonded to the surface's Hf at 2.45 Å; the search also met a lower product of a reaction, at -2.60 eV in r²SCAN+rVV10", "r²SCAN+rVV10": -1.82, "rev-vdW-DF2": -1.56, "RPBE-D3": -1.34, "HSE06-D3": -1.78, "ωB97M-V": -1.87}, {"member": "fluorinated monoclinic HfO₂(-111), with 18.3 F per nm²", "note": "0.8 per nm²; N bonded to the surface's Hf at 2.31 Å, with 2 Hf–F bonds of the slab opened; counted from a metastable form of the clean slab; its class is unchecked against measurements", "r²SCAN+rVV10": -1.72, "rev-vdW-DF2": -1.35, "RPBE-D3": -0.9, "HSE06-D3": -1.7, "ωB97M-V": -1.69}, {"member": "hydroxylated monoclinic HfO₂(-111), with 2.3 terminal OH and 2.3 bridging OH per nm²", "note": "0.8 per nm²; N bonded to the surface's Hf at 2.42 Å, hydrogen-bonded; its class is unchecked against measurements", "r²SCAN+rVV10": -1.73, "rev-vdW-DF2": -1.56, "RPBE-D3": -1.45, "HSE06-D3": -1.77, "ωB97M-V": -1.68}], "agreement": {"margin": 0.05, "all methods": {"on_each_member's_sign": {"agree": 3, "disagree": 0}, "on_each_pair's_order": {"agree": 1, "disagree": 1, "too_close_to_tell": 1}}, "rev-vdW-DF2 against r²SCAN+rVV10": {"on_each_member's_sign": {"agree": 3, "disagree": 0}, "on_each_pair's_order": {"agree": 1, "disagree": 0, "too_close_to_tell": 2}, "mean_difference": 0.267, "mean_absolute_difference_as_percent_of_the_mean_size": 15.2, "mean_absolute_difference_in_changes_between_members_as_percent_of_their_mean_size": 200.0}, "RPBE-D3 against r²SCAN+rVV10": {"on_each_member's_sign": {"agree": 3, "disagree": 0}, "on_each_pair's_order": {"agree": 1, "disagree": 1, "too_close_to_tell": 1}, "mean_difference": 0.527, "mean_absolute_difference_as_percent_of_the_mean_size": 30.0, "mean_absolute_difference_in_changes_between_members_as_percent_of_their_mean_size": 540.0}, "HSE06-D3 against r²SCAN+rVV10": {"on_each_member's_sign": {"agree": 3, "disagree": 0}, "on_each_pair's_order": {"agree": 1, "disagree": 0, "too_close_to_tell": 2}, "mean_difference": 0.00667, "mean_absolute_difference_as_percent_of_the_mean_size": 1.9, "mean_absolute_difference_in_changes_between_members_as_percent_of_their_mean_size": 80.0}, "ωB97M-V against r²SCAN+rVV10": {"on_each_member's_sign": {"agree": 3, "disagree": 0}, "on_each_pair's_order": {"agree": 2, "disagree": 0, "too_close_to_tell": 1}, "mean_difference": 0.01, "mean_absolute_difference_as_percent_of_the_mean_size": 2.5, "mean_absolute_difference_in_changes_between_members_as_percent_of_their_mean_size": 100.0}}}]}